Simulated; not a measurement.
{"material": "Pm-3m NiAl(110) on Pbcn AlTaO₄(010)", "family": "metals on semiconductors and insulators", "design": {"substrate": "AlTaO4", "film": "NiAl", "fit": 1}, "method": "One abrupt interface between two stoichiometric slabs in vacuum, at 0 K, with the film strained to the substrate. Indices are on the axes of each space group's standard setting. Each crystal was relaxed beforehand in r²SCAN+rVV10 in VASP. The learned potential PET-MAD ranked its faces and endings, and with D3 chose the arrangement, and but for magnetic metals and some other magnets set the film's thinning and inner displacements and each slab's far face, which DFT holds as they are. r²SCAN+rVV10 in our DFT code (PAW, 480 eV, dipole correction) relaxed up to 6 Å on each side of the interface, and the same atoms of each slab alone, for up to three pairs of endings. The values are those of the pair with the highest work of separation less the cost of its two cuts, which is the potential's less what the bare slabs gain in DFT. Band edges are those of the unstrained bulk crystals in HSE06, plus any spin–orbit shift from r²SCAN in VASP, lined up by the atoms' potentials in each slab's middle, and followed to the interface along any field there.", "check_against_measurements": {"summary": "The barriers were compared with published measurements on 249 pairs, whatever face was measured and with a pair's two barriers related by its measured gap, and were 0.45 eV off for electrons and 0.53 for holes (root mean square), with the largest misses on wide gaps. Their differences between two substrates under one metal beat predicting none, though for electrons only narrowly without the gaps of over 5 eV, but those between two metals on one substrate didn't: they were 0.44 eV off against 0.38, though 70% of those measured at 0.2 eV or more had the right sign. The works were compared with those of 62 pairs, mostly from liquid drops on ceramics or glass and then raised by 28% (the median by which the solid metals' calculated surface energies exceed their liquids' measured surface tensions), and were 0.76 J/m² too high on average, most of all on nitrides, SiC and diamond, and their differences were worse than predicting none (1.04 against 0.54 J/m²). The dipole is unchecked. Where two metals' barriers were calculated to differ by 0.65 eV or more, the measured difference was typically a third of that, so a ranking of metals is the calculation's, and may not hold in real contacts. The 25 electron barriers that were calculated at 0.6 eV or less, with 1.5 eV or more for holes, were 0.5 eV too low on average. About a fifth of the library was added after this comparison: most of its magnets, ordered alloys and semimetals, every crystal of over 24 atoms, and those with Pr, Nd or a noble gas. Eleven electron barriers with those metals, seven of them Cr's, were then 0.77 eV off, or 0.43 without Cr on BN, which was 2.2 eV too low. Three more were stopped unfinished.", "properties": {"electron barrier": {"bar": "missed, with an error in a change of substrate of 0.63 eV, against a bar of 0.40 and 1.31 for predicting no change", "least_change_taken_as_resolved": "0.65 eV"}, "hole barrier": {"bar": "missed, with an error in a change of substrate of 0.80 eV, against a bar of 0.40 and 1.71 for predicting no change", "least_change_taken_as_resolved": "0.8 eV"}}, "failed": {"a barrier's change between two metals on one substrate": "an error of 0.44 eV, against a bar of 0.40 and 0.38 for predicting no change", "work of separation": "an error in a change of 1.04 J/m², against a bar of 0.45 and 0.54 for predicting no change"}}, "known_limit": "Against measurements of liquid metals on crystals with a gap, this method's works of separation did worse than predicting no change. They are those of ideal, clean faces, and can be many times the measured ones, above all on diamond, SiC and nitrides.", "warnings": ["Nothing tests how far the two crystals would react in time, or whether this interface could be grown. Other faces, endings or oxygen contents can give very different values."], "substrate": {"formula": "AlTaO4", "space_group": "Pbcn", "lattice_lengths_A": [4.462, 11.259, 4.749], "face": "(010)", "cells_in_the_ending": 1, "outer_planes_before_relaxing": "AlO₂, TaO₂ at 1.4 Å, TaO₂ at 2.9 Å", "on_the_relaxed_bare_face": "each element's outermost atom lies at a depth of 0.0 Å for O, 0.4 Å for Al and 1.2 Å for Ta", "hse06_gap_eV": 4.98, "r2scan_rvv10_gap_without_spin_orbit_coupling_eV": 3.94, "spin_orbit_coupling_included": true, "bare_ionisation_energy_eV": 7.74, "bare_electron_affinity_eV": 2.76}, "film": {"formula": "NiAl", "space_group": "Pm-3m", "lattice_lengths_A": [2.857, 2.857, 2.857], "face": "(110)", "cells_in_the_ending": 1, "outer_planes_before_relaxing": "NiAl, NiAl at 2.0 Å", "on_the_relaxed_bare_face": "each element's outermost atom lies at a depth of 0.0 Å for Al and 0.3 Å for Ni", "note": "The lattice lengths are the unstrained crystal's, and the bare levels the strained film's.", "bare_work_function_eV": 4.77}, "fit": "6 cells of NiAl(110) on 3 of AlTaO₄(010), with [1-11] along [001], in 63.6 Å² and 216 atoms; the film is strained by −4.0% and −4.4% in the plane and +2.4% along its normal", "values": {"electron_barrier_eV": 0.94, "hole_barrier_eV": 4.04, "work_of_separation_J_per_m2": 1.12, "shortest_distance_across_A": 1.89, "interface_dipole_eV": 1.07}, "standard_errors": {}, "definitions": {"electron_barrier_eV": "The substrate's conduction edge less the Fermi level.", "hole_barrier_eV": "The Fermi level less the substrate's valence edge.", "work_of_separation_J_per_m2": "The energy to part the interface into two relaxed slabs, with the film still strained.", "shortest_distance_across_A": "The shortest distance between an atom of the substrate and one of the film.", "interface_dipole_eV": "How far joining raises the film's levels against the substrate's, from where a common vacuum level puts them."}, "search": ["the learned potential PET-MAD, with D3's dispersion, relaxed 32 placings, and has a work of separation of 1.39 J/m² for this one", "AlTaO₄ ends, before relaxing and in one cell of its face, in AlO₂, TaO₂ at 1.4 Å, TaO₂ at 2.9 Å", "NiAl ends, before relaxing and in one cell of its face, in NiAl, NiAl at 2.0 Å"], "other_endings": [], "bonding": "shortest distance across 1.89 Å (Al–O, the film's atom first); contacts within 1.17 times their covalent radii and 0.7 Å of both atoms' shortest: Al–O 6.3 per nm² at 1.89–1.90 Å, Ni–Al 3.1 per nm² at 2.70 Å", "structure": {"cell_A": [[0.0, 4.749, 0.0], [-13.388, 0.0, 0.0], [0.0, 0.0, 48.0]], "symbols": "O O Al Ta O O O O Ta Al O O O O Al Ta O O O O Ta Al O O O O Al Ta O O O O Ta Al O O O O Al Ta O O O O Ta Al O O O O Al Ta O O O O Ta Al O O O O Al Ta O O O O Ta Al O O O O Al Ta O O O O Ta Al O O O O Al Ta O O O O Ta Al O O O O Al Ta O O O O Ta Al O O O O Al Ta O O O O Ta Al O O O O Al Ta O O O O Ta Al O O O O Al Ta O O O O Ta Al O O Ni Al Ni Al Ni Al Ni Al Ni Al Ni Al Ni Al Ni Al Ni Al Ni Al Ni Al Ni Al Ni Al Ni Al Ni Al Ni Al Ni Al Ni Al Ni Al Ni Al Ni Al Ni Al Ni Al Ni Al Ni Al Ni Al Ni Al Ni Al Ni Al Ni Al Ni Al Ni Al Ni Al Ni Al Ni Al Ni Al", "substrate_atoms": 144, "positions_from_the_learned_potential_A": [[-7.74, 4.62, 7.0], [-5.64, 2.5, 7.0], [-8.92, 1.19, 7.36], [-6.69, 3.56, 8.18], [-7.96, 2.09, 8.54], [-5.43, 0.29, 8.54], [-7.69, 4.4, 9.92], [-5.7, 2.72, 9.92], [-8.93, 1.19, 10.22], [-6.69, 3.56, 11.29], [-7.74, 2.02, 11.43], [-5.65, 0.36, 11.43], [-5.66, 2.74, 12.7], [-7.73, 4.39, 12.7], [-6.69, 1.19, 12.79], [-8.93, 3.56, 13.96], [-5.68, 0.39, 14.17], [-7.7, 1.99, 14.17], [-5.47, 2.76, 15.58], [-7.91, 4.36, 15.58], [-6.69, 1.19, 15.8], [-8.93, 3.56, 16.96], [-5.5, 0.36, 17.05], [-7.89, 2.01, 17.05], [-7.89, 4.39, 18.33], [-5.5, 2.74, 18.33], [-8.93, 1.19, 18.42], [-6.69, 3.56, 19.59], [-7.91, 1.99, 19.8], [-5.47, 0.39, 19.8], [-7.7, 4.36, 21.21], [-5.68, 2.76, 21.21], [-8.93, 1.19, 21.43], [-6.69, 3.56, 22.59], [-7.73, 2.01, 22.68], [-5.66, 0.36, 22.68], [-5.65, 2.75, 24.0], [-7.73, 4.39, 23.98], [-6.68, 1.19, 24.02], [-8.93, 3.56, 25.18], [-5.69, 0.41, 25.43], [-7.7, 2.0, 25.41], [-5.45, 2.78, 26.91], [-7.95, 4.42, 26.86], [-6.75, 1.26, 27.03], [-8.93, 3.57, 28.14], [-5.65, 0.39, 28.36], [-7.77, 2.15, 28.33], [-3.28, 4.62, 7.0], [-1.18, 2.5, 7.0], [-4.46, 1.19, 7.36], [-2.23, 3.56, 8.18], [-3.5, 2.09, 8.54], [-0.96, 0.29, 8.54], [-3.22, 4.4, 9.92], [-1.24, 2.72, 9.92], [-4.46, 1.19, 10.22], [-2.23, 3.56, 11.29], [-3.27, 2.02, 11.43], [-1.19, 0.36, 11.43], [-1.19, 2.74, 12.7], [-3.27, 4.39, 12.7], [-2.23, 1.19, 12.79], [-4.46, 3.56, 13.96], [-1.22, 0.39, 14.17], [-3.24, 1.99, 14.17], [-1.01, 2.76, 15.58], [-3.45, 4.36, 15.58], [-2.23, 1.19, 15.8], [-4.46, 3.56, 16.96], [-1.04, 0.36, 17.05], [-3.42, 2.01, 17.05], [-3.42, 4.39, 18.33], [-1.04, 2.74, 18.33], [-4.46, 1.19, 18.42], [-2.23, 3.56, 19.59], [-3.45, 1.99, 19.8], [-1.01, 0.39, 19.8], [-3.24, 4.36, 21.21], [-1.22, 2.76, 21.21], [-4.46, 1.19, 21.43], [-2.23, 3.56, 22.59], [-3.27, 2.01, 22.68], [-1.19, 0.36, 22.68], [-1.19, 2.74, 24.0], [-3.27, 4.39, 24.0], [-2.23, 1.19, 24.03], [-4.48, 3.59, 25.23], [-1.23, 0.36, 25.46], [-3.23, 2.01, 25.46], [-0.93, 2.68, 26.91], [-3.53, 4.45, 26.91], [-2.23, 1.19, 27.03], [-4.52, 3.66, 28.25], [-1.21, 0.17, 28.34], [-3.25, 2.21, 28.34], [-12.21, 4.62, 7.0], [-10.1, 2.5, 7.0], [-13.39, 1.19, 7.36], [-11.16, 3.56, 8.18], [-12.42, 2.09, 8.54], [-9.89, 0.29, 8.54], [-12.15, 4.4, 9.92], [-10.16, 2.72, 9.92], [-0.0, 1.19, 10.22], [-11.16, 3.56, 11.29], [-12.2, 2.02, 11.43], [-10.11, 0.36, 11.43], [-10.12, 2.74, 12.7], [-12.19, 4.39, 12.7], [-11.16, 1.19, 12.79], [0.0, 3.56, 13.96], [-10.15, 0.39, 14.17], [-12.17, 1.99, 14.17], [-9.94, 2.76, 15.58], [-12.38, 4.36, 15.58], [-11.16, 1.19, 15.8], [0.0, 3.56, 16.96], [-9.96, 0.36, 17.05], [-12.35, 2.01, 17.05], [-12.35, 4.39, 18.33], [-9.96, 2.74, 18.33], [0.0, 1.19, 18.42], [-11.16, 3.56, 19.59], [-12.38, 1.99, 19.8], [-9.94, 0.39, 19.8], [-12.17, 4.36, 21.21], [-10.15, 2.76, 21.21], [0.0, 1.19, 21.43], [-11.16, 3.56, 22.59], [-12.19, 2.01, 22.68], [-10.12, 0.36, 22.68], [-10.12, 2.73, 23.98], [-12.2, 4.37, 24.0], [-11.17, 1.19, 24.02], [-13.37, 3.54, 25.23], [-10.15, 0.37, 25.41], [-12.16, 1.97, 25.43], [-9.9, 2.71, 26.86], [-12.4, 4.34, 26.91], [-11.11, 1.12, 27.03], [-13.33, 3.47, 28.25], [-10.08, 0.23, 28.32], [-12.2, 1.99, 28.36], [-6.7, 0.39, 40.79], [-4.47, 4.35, 41.0], [-5.58, 3.56, 38.79], [-5.58, 1.18, 38.83], [-6.7, 0.39, 36.77], [-4.47, 4.35, 36.76], [-5.6, 3.53, 34.76], [-5.58, 1.16, 34.69], [-6.68, 0.33, 32.6], [-4.51, 4.22, 32.75], [-5.52, 3.23, 30.7], [-5.57, 0.88, 30.17], [-4.47, 1.98, 40.79], [-2.24, 1.18, 41.0], [-3.35, 0.39, 38.79], [-3.35, 2.76, 38.83], [-4.47, 1.97, 36.77], [-2.23, 1.18, 36.76], [-3.34, 0.37, 34.67], [-3.35, 2.73, 34.7], [-4.47, 1.84, 32.57], [-2.23, 1.18, 32.54], [-3.48, 4.59, 30.76], [-3.25, 2.24, 30.19], [-0.0, 0.39, 40.79], [-11.16, 4.35, 41.0], [-12.27, 3.56, 38.79], [-12.27, 1.18, 38.83], [-0.0, 0.39, 36.77], [-11.16, 4.35, 36.76], [-12.26, 3.58, 34.76], [-12.27, 1.2, 34.69], [-0.0, 0.52, 32.57], [-11.13, 4.43, 32.65], [-12.33, 3.88, 30.69], [-12.28, 1.49, 30.17], [-2.24, 3.56, 40.79], [-0.0, 2.77, 41.0], [-1.12, 1.97, 38.79], [-1.12, 4.35, 38.83], [-2.23, 3.56, 36.77], [-0.0, 2.76, 36.76], [-1.12, 1.99, 34.67], [-1.11, 4.38, 34.7], [-2.23, 3.56, 32.69], [-13.34, 2.89, 32.75], [-0.99, 2.53, 30.76], [-1.22, 0.13, 30.19], [-11.16, 1.98, 40.79], [-8.93, 1.18, 41.0], [-10.04, 0.39, 38.79], [-10.04, 2.76, 38.83], [-11.16, 1.97, 36.77], [-8.93, 1.18, 36.76], [-10.03, 0.4, 34.7], [-10.05, 2.76, 34.71], [-11.18, 2.03, 32.6], [-8.93, 1.18, 32.57], [-10.05, 0.47, 30.49], [-10.06, 2.86, 30.69], [-8.93, 3.56, 40.79], [-6.7, 2.77, 41.0], [-7.81, 1.97, 38.79], [-7.81, 4.35, 38.83], [-8.93, 3.56, 36.77], [-6.7, 2.76, 36.76], [-7.82, 1.96, 34.7], [-7.8, 4.35, 34.71], [-8.93, 3.55, 32.74], [-6.72, 2.68, 32.65], [-7.8, 1.9, 30.49], [-7.79, 4.25, 30.69]], "relaxed_positions_A": [[-7.74, 4.62, 7.0], [-5.64, 2.5, 7.0], [-8.92, 1.19, 7.36], [-6.69, 3.56, 8.18], [-7.96, 2.09, 8.54], [-5.43, 0.29, 8.54], [-7.69, 4.4, 9.92], [-5.7, 2.72, 9.92], [-8.93, 1.19, 10.22], [-6.69, 3.56, 11.29], [-7.74, 2.02, 11.43], [-5.65, 0.36, 11.43], [-5.66, 2.74, 12.7], [-7.73, 4.39, 12.7], [-6.69, 1.19, 12.79], [-8.93, 3.56, 13.96], [-5.68, 0.39, 14.17], [-7.7, 1.99, 14.17], [-5.47, 2.76, 15.58], [-7.91, 4.36, 15.58], [-6.69, 1.19, 15.8], [-8.93, 3.56, 16.96], [-5.5, 0.36, 17.05], [-7.89, 2.01, 17.05], [-7.89, 4.39, 18.33], [-5.5, 2.74, 18.33], [-8.93, 1.19, 18.42], [-6.69, 3.56, 19.59], [-7.91, 1.99, 19.8], [-5.47, 0.39, 19.8], [-7.7, 4.36, 21.21], [-5.68, 2.76, 21.21], [-8.93, 1.19, 21.43], [-6.69, 3.56, 22.59], [-7.73, 2.01, 22.68], [-5.66, 0.36, 22.68], [-5.64, 2.75, 23.98], [-7.73, 4.39, 23.95], [-6.68, 1.19, 24.04], [-8.93, 3.56, 25.18], [-5.67, 0.4, 25.4], [-7.7, 2.0, 25.38], [-5.43, 2.78, 26.9], [-7.94, 4.4, 26.82], [-6.74, 1.24, 27.03], [-8.93, 3.56, 28.13], [-5.66, 0.4, 28.39], [-7.8, 2.15, 28.21], [-3.28, 4.62, 7.0], [-1.18, 2.5, 7.0], [-4.46, 1.19, 7.36], [-2.23, 3.56, 8.18], [-3.5, 2.09, 8.54], [-0.96, 0.29, 8.54], [-3.22, 4.4, 9.92], [-1.24, 2.72, 9.92], [-4.46, 1.19, 10.22], [-2.23, 3.56, 11.29], [-3.27, 2.02, 11.43], [-1.19, 0.36, 11.43], [-1.19, 2.74, 12.7], [-3.27, 4.39, 12.7], [-2.23, 1.19, 12.79], [-4.46, 3.56, 13.96], [-1.22, 0.39, 14.17], [-3.24, 1.99, 14.17], [-1.01, 2.76, 15.58], [-3.45, 4.36, 15.58], [-2.23, 1.19, 15.8], [-4.46, 3.56, 16.96], [-1.04, 0.36, 17.05], [-3.42, 2.01, 17.05], [-3.42, 4.39, 18.33], [-1.04, 2.74, 18.33], [-4.46, 1.19, 18.42], [-2.23, 3.56, 19.59], [-3.45, 1.99, 19.8], [-1.01, 0.39, 19.8], [-3.24, 4.36, 21.21], [-1.22, 2.76, 21.21], [-4.46, 1.19, 21.43], [-2.23, 3.56, 22.59], [-3.27, 2.01, 22.68], [-1.19, 0.36, 22.68], [-1.19, 2.74, 23.99], [-3.27, 4.39, 23.99], [-2.23, 1.19, 24.08], [-4.47, 3.58, 25.25], [-1.24, 0.36, 25.48], [-3.22, 2.01, 25.48], [-0.92, 2.67, 26.92], [-3.54, 4.45, 26.92], [-2.23, 1.19, 27.1], [-4.53, 3.65, 28.28], [-1.22, 0.15, 28.38], [-3.24, 2.22, 28.38], [-12.21, 4.62, 7.0], [-10.1, 2.5, 7.0], [-13.39, 1.19, 7.36], [-11.16, 3.56, 8.18], [-12.42, 2.09, 8.54], [-9.89, 0.29, 8.54], [-12.15, 4.4, 9.92], [-10.16, 2.72, 9.92], [-0.0, 1.19, 10.22], [-11.16, 3.56, 11.29], [-12.2, 2.02, 11.43], [-10.11, 0.36, 11.43], [-10.12, 2.74, 12.7], [-12.19, 4.39, 12.7], [-11.16, 1.19, 12.79], [0.0, 3.56, 13.96], [-10.15, 0.39, 14.17], [-12.17, 1.99, 14.17], [-9.94, 2.76, 15.58], [-12.38, 4.36, 15.58], [-11.16, 1.19, 15.8], [0.0, 3.56, 16.96], [-9.96, 0.36, 17.05], [-12.35, 2.01, 17.05], [-12.35, 4.39, 18.33], [-9.96, 2.74, 18.33], [0.0, 1.19, 18.42], [-11.16, 3.56, 19.59], [-12.38, 1.99, 19.8], [-9.94, 0.39, 19.8], [-12.17, 4.36, 21.21], [-10.15, 2.76, 21.21], [0.0, 1.19, 21.43], [-11.16, 3.56, 22.59], [-12.19, 2.01, 22.68], [-10.12, 0.36, 22.68], [-10.12, 2.73, 23.95], [-12.21, 4.37, 23.98], [-11.17, 1.18, 24.04], [-13.38, 3.54, 25.24], [-10.15, 0.37, 25.38], [-12.18, 1.97, 25.4], [-9.91, 2.72, 26.82], [-12.42, 4.34, 26.9], [-11.11, 1.13, 27.03], [-13.32, 3.47, 28.28], [-10.05, 0.22, 28.21], [-12.2, 1.98, 28.39], [-6.7, 0.4, 40.9], [-4.46, 4.35, 41.11], [-5.58, 3.56, 38.9], [-5.58, 1.18, 38.94], [-6.7, 0.39, 36.88], [-4.46, 4.35, 36.87], [-5.59, 3.53, 34.86], [-5.57, 1.16, 34.78], [-6.67, 0.33, 32.66], [-4.5, 4.2, 32.82], [-5.53, 3.27, 30.76], [-5.6, 0.92, 30.2], [-4.47, 1.98, 40.9], [-2.23, 1.19, 41.11], [-3.35, 0.39, 38.9], [-3.35, 2.77, 38.94], [-4.46, 1.97, 36.88], [-2.23, 1.18, 36.87], [-3.34, 0.37, 34.74], [-3.35, 2.74, 34.78], [-4.47, 1.82, 32.62], [-2.23, 1.18, 32.59], [-3.53, 4.7, 30.82], [-3.24, 2.35, 30.28], [-0.0, 0.4, 40.9], [-11.16, 4.35, 41.11], [-12.27, 3.56, 38.9], [-12.27, 1.18, 38.94], [-0.0, 0.39, 36.88], [-11.16, 4.35, 36.87], [-12.26, 3.59, 34.86], [-12.28, 1.21, 34.78], [0.01, 0.55, 32.62], [-11.15, 4.42, 32.76], [-12.32, 3.85, 30.76], [-12.25, 1.44, 30.2], [-2.23, 3.56, 40.9], [-0.0, 2.77, 41.11], [-1.12, 1.98, 38.9], [-1.12, 4.35, 38.94], [-2.23, 3.56, 36.88], [-0.0, 2.77, 36.87], [-1.12, 2.0, 34.74], [-1.11, 4.38, 34.78], [-2.23, 3.56, 32.72], [-13.35, 2.92, 32.82], [-0.94, 2.42, 30.82], [-1.23, 0.02, 30.28], [-11.16, 1.98, 40.9], [-8.93, 1.19, 41.11], [-10.04, 0.39, 38.9], [-10.04, 2.77, 38.94], [-11.16, 1.97, 36.88], [-8.93, 1.18, 36.87], [-10.04, 0.39, 34.82], [-10.05, 2.76, 34.8], [-11.19, 2.04, 32.66], [-8.93, 1.18, 32.75], [-10.05, 0.49, 30.74], [-10.05, 2.87, 30.71], [-8.93, 3.56, 40.9], [-6.7, 2.77, 41.11], [-7.81, 1.98, 38.9], [-7.81, 4.35, 38.94], [-8.93, 3.56, 36.88], [-6.69, 2.77, 36.87], [-7.81, 1.97, 34.82], [-7.8, 4.35, 34.8], [-8.93, 3.56, 32.8], [-6.71, 2.69, 32.76], [-7.8, 1.88, 30.74], [-7.8, 4.25, 30.71]], "largest_force_eV_per_A": 0.054}, "run_times": ["structure search with the learned potential PET-MAD and D3 (216 atoms): 446 s on 16 vCPUs (AMD EPYC).", "r²SCAN+rVV10 potentials and edges of a bulk crystal in our DFT code (24 atoms): 7 s on 16 vCPUs (AMD EPYC).", "HSE06 band edges of a bulk crystal in our DFT code (24 atoms): 12 s on 60 vCPUs (AMD EPYC).", "r²SCAN+rVV10 relaxation of a slab in our DFT code, 3 runs (72 to 216 atoms): 137 to 901 s each on 16 vCPUs (AMD EPYC).", "r²SCAN+rVV10 single point of a slab in our DFT code (216 atoms): 344 s on 60 vCPUs (AMD EPYC).", "r²SCAN+rVV10 single point of a slab in our DFT code, 2 runs (72 to 144 atoms): 122 to 252 s each on 16 vCPUs (AMD EPYC)."]}